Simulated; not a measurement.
{"formula": "LaIr2GaSn", "space_group": "P4/nmm", "property": "orbital make-up of the electronic states", "method": {"name": "r²SCAN, with Löwdin's projections of the states", "program": "our DFT code", "known_error": "In our tests on 61 crystals, our DFT code and VASP agreed within 0.05 eV on a centre and 1 point on a share nine times in ten, but another choice of orbitals often changes a share by 10 to 60% of itself, and typically moves a centre by 0.1 eV, or by 0.3 for an early metal's d and 0.7 for a metal's p."}, "notes": ["Our DFT code projects the states on free atoms' orbitals, made orthogonal by Löwdin's method, and our own script averages over energy, so counts and shares are approximate.", "A shell's centre is the mean energy of the middle 80% of its filled states, over all its element's atoms, and its marks are the means around their 10% and 90% points. Its count includes its share of the bonds, so a formally empty shell has one too.", "Energies are from the Fermi level, and states are counted down to −12 eV, or −17 for La 5d, Ga 4s, Ga 4p, Sn 5s and Sn 5p. A shell may have gaps between its marks, so its centre is a mean and needn't be a level. Weight in a distant band can pull a mark far out, and the centre too.", "Densities of states are of both spins, and are converged to about 5%, except beside narrow peaks and in dips. Those at the Fermi level are averaged over about 0.1 eV, so beside a steep edge they take in its tail.", "The rest of the states lies in shells that aren't named, such as most elements' outer s, or in no orbital, as between the atoms. Most metals' empty p shells aren't projected on, so their neighbours' counts and shares take in part of that weight.", "The d shell of La is wide enough to take in part of the neighbours' states, so its weight in the filled states and at the Fermi level can be too high.", "The f shell of La is empty in the free atom, so its count is mixed in from other states, and its weight in the filled states and at the Fermi level depends much on the projection.", "These states are calculated without spin–orbit coupling, which would split Ir 5d and Sn 5p."], "values": {"filled_shells": {"La 5d": {"electrons_per_atom": 2.0, "centre_eV": -2.77, "lower_mark_eV": -7.2, "upper_mark_eV": -0.3}, "La 4f": {"electrons_per_atom": 0.2, "centre_eV": -1.85, "lower_mark_eV": -4.5, "upper_mark_eV": -0.2}, "Ir 5d": {"electrons_per_atom": 8.1, "centre_eV": -2.62, "lower_mark_eV": -4.5, "upper_mark_eV": -1.2}, "Ga 4s": {"electrons_per_atom": 1.1, "centre_eV": -6.82, "lower_mark_eV": -8.9, "upper_mark_eV": -2.4}, "Ga 4p": {"electrons_per_atom": 2.0, "centre_eV": -3.42, "lower_mark_eV": -7.1, "upper_mark_eV": -0.4}, "Sn 5s": {"electrons_per_atom": 1.3, "centre_eV": -8.29, "lower_mark_eV": -9.5, "upper_mark_eV": -3.5}, "Sn 5p": {"electrons_per_atom": 2.7, "centre_eV": -3.57, "lower_mark_eV": -5.4, "upper_mark_eV": -1.0}}, "states_at_the_fermi_level_per_eV_per_atom": 0.67, "mean_states_per_eV_per_atom_in_ranges_from_the_fermi_level": {"−1.5 to 0 eV": 0.56, "−0.3 to 0 eV": 0.57, "0 to 0.3 eV": 0.68, "0 to 1.5 eV": 0.55}, "shares_at_the_fermi_level_percent": {"Ir 5d": 30, "La 5d": 26, "Ga 4p": 22, "Sn 5p": 9, "La 4f": 4, "Sn 5s": 2, "Ga 4s": 2, "the rest": 7}, "states_at_the_fermi_level_per_eV_per_atom_of_its_element": {"La 5d": 0.87, "La 4f": 0.12, "Ir 5d": 0.5, "Ga 4s": 0.053, "Ga 4p": 0.73, "Sn 5s": 0.061, "Sn 5p": 0.29}}, "structure": {"origin_choice": 2, "cell": {"a": 4.377, "c": 10.701}, "sites": [["La", "2c", 0.25, 0.25, 0.2597], ["Ir", "2a", 0.75, 0.25, 0], ["Ir", "2c", 0.25, 0.25, 0.6187], ["Ga", "2b", 0.75, 0.25, 0.5], ["Sn", "2c", 0.25, 0.25, 0.8647]], "relaxed_in": "r²SCAN", "starting_structure": "a guess, made by putting other elements into a known structure and scaling its cell"}, "ground_state": {"method": "r²SCAN", "program": "our DFT code", "energy_above_hull_meV_per_atom": 44, "magnetic_order": "none"}, "notes_on_the_results": {"notes": ["Within 1.5 eV of the Fermi level the density of states, per eV and atom and averaged over about 0.1 eV, is highest (0.98) at the lower end of that range. Within 1.5 eV of the Fermi level it is lowest (0.39) at +1.35 eV."]}, "run_times": {"this_property": ["Our DFT code, r²SCAN single point with density of states (10 atoms, 256 k-points, 1,350-point k-mesh for the density of states): 18 s on 16 vCPUs (AMD EPYC)."]}}